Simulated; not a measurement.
{"material": "I4/mmm Hf₃Te₂(001) on P4₂/mmc PtS(110)", "family": "metals on semiconductors and insulators", "design": {"substrate": "PtS", "film": "Hf3Te2", "fit": 1}, "method": "One abrupt interface between two stoichiometric slabs in vacuum, at 0 K, with the film strained to the substrate. Indices are on the axes of each space group's standard setting. Each crystal was relaxed beforehand in r²SCAN+rVV10 in VASP. The learned potential PET-MAD ranked its faces and endings, and with D3 chose the arrangement, and but for magnetic metals and some other magnets set the film's thinning and inner displacements and each slab's far face, which DFT holds as they are. r²SCAN+rVV10 in our DFT code (PAW, 480 eV, dipole correction) relaxed up to 6 Å on each side of the interface, and the same atoms of each slab alone, for up to three pairs of endings. The values are those of the pair with the highest work of separation less the cost of its two cuts, which is the potential's less what the bare slabs gain in DFT. Band edges are those of the unstrained bulk crystals in HSE06, plus any spin–orbit shift from r²SCAN in VASP, lined up by the atoms' potentials in each slab's middle, and followed to the interface along any field there.", "check_against_measurements": {"summary": "The barriers were compared with published measurements on 249 pairs, whatever face was measured and with a pair's two barriers related by its measured gap, and were 0.45 eV off for electrons and 0.53 for holes (root mean square), with the largest misses on wide gaps. Their differences between two substrates under one metal beat predicting none, though for electrons only narrowly without the gaps of over 5 eV, but those between two metals on one substrate didn't: they were 0.44 eV off against 0.38, though 70% of those measured at 0.2 eV or more had the right sign. The works were compared with those of 62 pairs, mostly from liquid drops on ceramics or glass and then raised by 28% (the median by which the solid metals' calculated surface energies exceed their liquids' measured surface tensions), and were 0.76 J/m² too high on average, most of all on nitrides, SiC and diamond, and their differences were worse than predicting none (1.04 against 0.54 J/m²). The dipole is unchecked. Where two metals' barriers were calculated to differ by 0.65 eV or more, the measured difference was typically a third of that, so a ranking of metals is the calculation's, and may not hold in real contacts. The 25 electron barriers that were calculated at 0.6 eV or less, with 1.5 eV or more for holes, were 0.5 eV too low on average. About a fifth of the library was added after this comparison: most of its magnets, ordered alloys and semimetals, every crystal of over 24 atoms, and those with Pr, Nd or a noble gas. Eleven electron barriers with those metals, seven of them Cr's, were then 0.77 eV off, or 0.43 without Cr on BN, which was 2.2 eV too low. Three more were stopped unfinished.", "properties": {"electron barrier": {"bar": "missed, with an error in a change of substrate of 0.63 eV, against a bar of 0.40 and 1.31 for predicting no change", "least_change_taken_as_resolved": "0.65 eV"}, "hole barrier": {"bar": "missed, with an error in a change of substrate of 0.80 eV, against a bar of 0.40 and 1.71 for predicting no change", "least_change_taken_as_resolved": "0.8 eV"}}, "failed": {"a barrier's change between two metals on one substrate": "an error of 0.44 eV, against a bar of 0.40 and 0.38 for predicting no change", "work of separation": "an error in a change of 1.04 J/m², against a bar of 0.45 and 0.54 for predicting no change"}}, "warnings": ["Nothing tests how far the two crystals would react in time, or whether this interface could be grown. Other faces, endings or oxygen contents can give very different values."], "caution": "Some of these results are doubtful; see the notes after them.", "substrate": {"formula": "PtS", "space_group": "P4_2/mmc", "lattice_lengths_A": [3.476, 3.476, 6.121], "face": "(110)", "cells_in_the_ending": 1, "outer_planes_before_relaxing": "Pt, S₂ at 1.2 Å, Pt₂ at 2.5 Å (the cut goes through a plane of Pt₂, and leaves it partly filled, with Pt)", "on_the_relaxed_bare_face": "each element's outermost atom lies at a depth of 0.0 Å for Pt and 0.0 Å for S", "hse06_gap_eV": 1.57, "r2scan_rvv10_gap_without_spin_orbit_coupling_eV": 0.8, "spin_orbit_coupling_included": true, "bare_ionisation_energy_eV": 6.25, "bare_electron_affinity_eV": 4.68}, "film": {"formula": "Hf3Te2", "space_group": "I4/mmm", "lattice_lengths_A": [3.68, 3.68, 18.276], "face": "(001)", "cells_in_the_ending": 1, "outer_planes_before_relaxing": "Te, Hf at 1.3 Å", "on_the_relaxed_bare_face": "each element's outermost atom lies at a depth of 0.0 Å for Te and 1.4 Å for Hf", "note": "The lattice lengths are the unstrained crystal's, and the bare levels the strained film's.", "bare_work_function_eV": 4.06}, "fit": "7 cells of Hf₃Te₂(001) on 3 of PtS(110), with [1-20] along [1-1-1], in 90.3 Å² and 178 atoms; the film is strained by +0.0% and −4.7% in the plane and +1.9% along its normal", "values": {"electron_barrier_eV": 1.06, "hole_barrier_eV": 0.51, "work_of_separation_J_per_m2": 0.64, "shortest_distance_across_A": 2.55, "interface_dipole_eV": -1.69}, "standard_errors": {}, "definitions": {"electron_barrier_eV": "The substrate's conduction edge less the Fermi level.", "hole_barrier_eV": "The Fermi level less the substrate's valence edge.", "work_of_separation_J_per_m2": "The energy to part the interface into two relaxed slabs, with the film still strained.", "shortest_distance_across_A": "The shortest distance between an atom of the substrate and one of the film.", "interface_dipole_eV": "How far joining raises the film's levels against the substrate's, from where a common vacuum level puts them."}, "search": ["the learned potential PET-MAD, with D3's dispersion, relaxed 32 placings, and has a work of separation of 0.73 J/m² for this one", "PtS ends, before relaxing and in one cell of its face, in Pt, S₂ at 1.2 Å, Pt₂ at 2.5 Å (the cut goes through a plane of Pt₂, and leaves it partly filled, with Pt)", "Hf₃Te₂ ends, before relaxing and in one cell of its face, in Te, Hf at 1.3 Å"], "other_endings": [], "bonding": "shortest distance across 2.55 Å (Te–Pt, the film's atom first); contacts within 1.17 times their covalent radii and 0.7 Å of both atoms' shortest: Te–Pt 4.4 per nm² at 2.55–2.87 Å, Hf–Pt 2.2 per nm² at 3.20–3.24 Å", "structure": {"cell_A": [[4.916, 6.121, 0.0], [-9.833, 6.121, 0.0], [0.0, 0.0, 51.2]], "symbols": "Pt S S Pt Pt S S Pt Pt S S Pt Pt S S Pt Pt S S Pt Pt S S Pt Pt S S Pt Pt S S Pt Pt S S Pt Pt S S Pt Pt S S Pt Pt S S Pt Pt S S Pt Pt S S Pt Pt S S Pt Pt S S Pt Pt S S Pt Pt S S Pt Pt S S Pt Pt S S Pt Pt S S Pt Pt S S Pt Pt S S Pt Pt S S Pt Pt S S Pt Pt S S Pt Pt S S Pt Te Hf Hf Hf Te Te Hf Hf Hf Te Te Hf Hf Hf Te Te Hf Hf Hf Te Te Hf Hf Hf Te Te Hf Hf Hf Te Te Hf Hf Hf Te Te Hf Hf Hf Te Te Hf Hf Hf Te Te Hf Hf Hf Te Te Hf Hf Hf Te Te Hf Hf Hf Te Te Hf Hf Hf Te Te Hf Hf Hf Te", "substrate_atoms": 108, "positions_from_the_learned_potential_A": [[-1.62, 5.68, 6.55], [-5.12, 7.41, 6.62], [-4.73, 10.5, 6.63], [-3.78, 6.05, 7.99], [-1.17, 9.07, 7.88], [-2.5, 7.63, 9.16], [-2.41, 10.66, 9.17], [-1.21, 6.11, 10.36], [-3.67, 9.17, 10.4], [-4.92, 7.65, 11.61], [-4.92, 10.71, 11.61], [-3.69, 6.12, 12.84], [-1.23, 9.18, 12.84], [-2.46, 7.65, 14.06], [-7.37, 4.59, 14.06], [-1.23, 6.12, 15.29], [-3.69, 9.18, 15.29], [-4.92, 7.65, 16.52], [-4.92, 10.71, 16.52], [-3.69, 6.12, 17.75], [-1.23, 9.18, 17.75], [-2.46, 7.65, 18.98], [-7.37, 4.59, 18.98], [-1.23, 6.12, 20.21], [-3.69, 9.18, 20.21], [-4.92, 7.65, 21.44], [-4.92, 10.71, 21.44], [-3.66, 6.13, 22.65], [-1.23, 9.18, 22.69], [-2.49, 7.69, 23.92], [-2.48, 10.7, 23.91], [-1.27, 6.17, 25.19], [-3.83, 9.2, 25.09], [-5.1, 7.73, 26.33], [-5.09, 10.66, 26.35], [-0.85, 9.52, 27.59], [-6.53, 5.68, 6.55], [-0.2, 1.29, 6.62], [0.18, 4.38, 6.63], [-8.7, 6.05, 7.99], [-6.08, 9.07, 7.88], [-7.42, 7.63, 9.16], [2.51, 4.54, 9.17], [-6.13, 6.11, 10.36], [1.25, 3.05, 10.4], [0.0, 1.53, 11.61], [0.0, 4.59, 11.61], [-8.6, 6.12, 12.84], [-6.15, 9.18, 12.84], [-7.37, 7.65, 14.06], [2.46, 4.59, 14.06], [-6.15, 6.12, 15.29], [1.23, 3.06, 15.29], [0.0, 1.53, 16.52], [0.0, 4.59, 16.52], [-8.6, 6.12, 17.75], [-6.15, 9.18, 17.75], [-7.37, 7.65, 18.98], [2.46, 4.59, 18.98], [-6.15, 6.12, 20.21], [1.23, 3.06, 20.21], [0.0, 1.53, 21.44], [0.0, 4.59, 21.44], [-8.61, 6.12, 22.67], [-6.18, 9.18, 22.66], [-7.43, 7.67, 23.9], [2.41, 4.58, 23.88], [-6.12, 6.15, 25.07], [1.11, 3.07, 25.13], [-0.09, 1.51, 26.34], [-0.2, 4.53, 26.41], [-6.73, 9.18, 27.16], [3.3, 5.68, 6.55], [-0.2, 7.41, 6.62], [-4.73, 4.38, 6.63], [1.14, 6.05, 7.99], [-1.17, 2.95, 7.88], [2.42, 7.63, 9.16], [-2.41, 4.54, 9.17], [3.71, 6.11, 10.36], [-3.67, 3.05, 10.4], [0.0, 7.65, 11.61], [-4.92, 4.59, 11.61], [1.23, 6.12, 12.84], [-1.23, 3.06, 12.84], [-2.46, 1.53, 14.06], [-2.46, 4.59, 14.06], [3.69, 6.12, 15.29], [-3.69, 3.06, 15.29], [0.0, 7.65, 16.52], [-4.92, 4.59, 16.52], [1.23, 6.12, 17.75], [-1.23, 3.06, 17.75], [-2.46, 1.53, 18.98], [-2.46, 4.59, 18.98], [3.69, 6.12, 20.21], [-3.69, 3.06, 20.21], [0.0, 7.65, 21.44], [-4.92, 4.59, 21.44], [1.26, 6.12, 22.62], [-1.17, 3.07, 22.69], [2.49, 7.63, 23.84], [-2.4, 4.63, 23.86], [3.7, 6.09, 25.08], [-3.67, 3.08, 25.0], [-0.0, 7.77, 26.31], [-4.64, 4.77, 26.17], [-1.59, 2.89, 27.36], [-0.28, 5.84, 44.65], [1.83, 7.15, 43.29], [-0.28, 5.84, 41.59], [1.82, 7.16, 39.86], [-0.28, 5.85, 38.5], [1.82, 7.16, 35.39], [-0.28, 5.84, 34.03], [1.84, 7.2, 32.26], [-0.22, 5.83, 30.54], [-2.42, 4.6, 29.22], [-3.79, 6.72, 44.65], [-1.69, 8.03, 43.29], [-3.79, 6.72, 41.59], [-1.69, 8.03, 39.86], [-3.79, 6.72, 38.5], [-1.69, 8.03, 35.39], [-3.79, 6.72, 34.03], [-1.65, 8.02, 32.32], [-3.86, 6.68, 30.67], [-5.95, 5.46, 29.25], [-7.3, 7.59, 44.65], [-5.2, 8.9, 43.29], [-7.3, 7.59, 41.59], [-5.2, 8.91, 39.86], [-7.31, 7.59, 38.5], [-5.2, 8.9, 35.39], [-7.31, 7.59, 34.03], [-5.23, 8.91, 32.37], [-7.33, 7.58, 30.61], [-9.38, 6.24, 29.26], [-0.98, 2.34, 44.65], [1.12, 3.66, 43.29], [-0.98, 2.35, 41.59], [1.12, 3.66, 39.86], [-0.98, 2.35, 38.5], [1.12, 3.66, 35.39], [-0.99, 2.35, 34.03], [1.13, 3.65, 32.29], [-0.95, 2.35, 30.46], [1.87, 7.17, 29.07], [-4.49, 3.22, 44.65], [-2.39, 4.53, 43.29], [-4.5, 3.22, 41.59], [-2.39, 4.53, 39.86], [-4.5, 3.22, 38.5], [-2.39, 4.53, 35.39], [-4.5, 3.22, 34.03], [-2.35, 4.48, 32.28], [-4.51, 3.2, 30.51], [-1.78, 7.9, 29.35], [-3.09, 10.21, 44.65], [-5.9, 5.41, 43.29], [-3.09, 10.22, 41.59], [-5.9, 5.41, 39.86], [-3.09, 10.22, 38.5], [-5.9, 5.41, 35.39], [-3.09, 10.22, 34.03], [-5.9, 5.36, 32.32], [-3.11, 10.22, 30.67], [-5.17, 8.89, 29.4], [3.23, 4.97, 44.65], [-9.41, 6.28, 43.29], [3.23, 4.97, 41.59], [-9.41, 6.28, 39.86], [3.23, 4.97, 38.5], [-9.41, 6.28, 35.39], [3.23, 4.97, 34.03], [-9.44, 6.3, 32.32], [3.23, 5.01, 30.59], [1.21, 3.66, 29.18]], "relaxed_positions_A": [[-1.62, 5.68, 6.55], [-5.12, 7.41, 6.62], [-4.73, 10.5, 6.63], [-3.78, 6.05, 7.99], [-1.17, 9.07, 7.88], [-2.5, 7.63, 9.16], [-2.41, 10.66, 9.17], [-1.21, 6.11, 10.36], [-3.67, 9.17, 10.4], [-4.92, 7.65, 11.61], [-4.92, 10.71, 11.61], [-3.69, 6.12, 12.84], [-1.23, 9.18, 12.84], [-2.46, 7.65, 14.06], [-7.37, 4.59, 14.06], [-1.23, 6.12, 15.29], [-3.69, 9.18, 15.29], [-4.92, 7.65, 16.52], [-4.92, 10.71, 16.52], [-3.69, 6.12, 17.75], [-1.23, 9.18, 17.75], [-2.46, 7.65, 18.98], [-7.37, 4.59, 18.98], [-1.23, 6.12, 20.21], [-3.69, 9.18, 20.21], [-4.92, 7.65, 21.44], [-4.92, 10.71, 21.44], [-3.66, 6.13, 22.67], [-1.22, 9.19, 22.67], [-2.45, 7.67, 23.91], [-2.42, 10.73, 23.91], [-1.25, 6.16, 25.2], [-3.71, 9.21, 25.12], [-5.04, 7.78, 26.36], [-4.91, 10.71, 26.39], [-0.87, 9.57, 27.67], [-6.53, 5.68, 6.55], [-0.2, 1.29, 6.62], [0.18, 4.38, 6.63], [-8.7, 6.05, 7.99], [-6.08, 9.07, 7.88], [-7.42, 7.63, 9.16], [2.51, 4.54, 9.17], [-6.13, 6.11, 10.36], [1.25, 3.05, 10.4], [0.0, 1.53, 11.61], [0.0, 4.59, 11.61], [-8.6, 6.12, 12.84], [-6.15, 9.18, 12.84], [-7.37, 7.65, 14.06], [2.46, 4.59, 14.06], [-6.15, 6.12, 15.29], [1.23, 3.06, 15.29], [0.0, 1.53, 16.52], [0.0, 4.59, 16.52], [-8.6, 6.12, 17.75], [-6.15, 9.18, 17.75], [-7.37, 7.65, 18.98], [2.46, 4.59, 18.98], [-6.15, 6.12, 20.21], [1.23, 3.06, 20.21], [0.0, 1.53, 21.44], [0.0, 4.59, 21.44], [-8.6, 6.11, 22.67], [-6.19, 9.18, 22.65], [-7.44, 7.66, 23.88], [2.41, 4.58, 23.87], [-6.07, 6.19, 25.09], [0.99, 3.07, 25.06], [-0.11, 1.54, 26.38], [-0.2, 4.53, 26.44], [-6.65, 9.32, 26.55], [3.3, 5.68, 6.55], [-0.2, 7.41, 6.62], [-4.73, 4.38, 6.63], [1.14, 6.05, 7.99], [-1.17, 2.95, 7.88], [2.42, 7.63, 9.16], [-2.41, 4.54, 9.17], [3.71, 6.11, 10.36], [-3.67, 3.05, 10.4], [0.0, 7.65, 11.61], [-4.92, 4.59, 11.61], [1.23, 6.12, 12.84], [-1.23, 3.06, 12.84], [-2.46, 1.53, 14.06], [-2.46, 4.59, 14.06], [3.69, 6.12, 15.29], [-3.69, 3.06, 15.29], [0.0, 7.65, 16.52], [-4.92, 4.59, 16.52], [1.23, 6.12, 17.75], [-1.23, 3.06, 17.75], [-2.46, 1.53, 18.98], [-2.46, 4.59, 18.98], [3.69, 6.12, 20.21], [-3.69, 3.06, 20.21], [0.0, 7.65, 21.44], [-4.92, 4.59, 21.44], [1.25, 6.13, 22.64], [-1.19, 3.06, 22.69], [2.47, 7.63, 23.89], [-2.4, 4.62, 23.89], [3.74, 6.09, 25.12], [-3.67, 3.09, 25.06], [-0.02, 7.77, 26.39], [-4.62, 4.8, 26.24], [-1.6, 2.91, 27.48], [-0.25, 5.89, 44.8], [1.86, 7.2, 43.44], [-0.25, 5.89, 41.73], [1.86, 7.2, 40.01], [-0.25, 5.89, 38.65], [1.86, 7.2, 35.53], [-0.25, 5.89, 34.18], [1.86, 7.28, 32.4], [-0.2, 5.88, 30.68], [-2.37, 4.66, 29.31], [-3.76, 6.76, 44.8], [-1.65, 8.08, 43.44], [-3.76, 6.76, 41.73], [-1.65, 8.08, 40.01], [-3.76, 6.77, 38.65], [-1.65, 8.08, 35.53], [-3.76, 6.77, 34.18], [-1.62, 8.06, 32.44], [-3.83, 6.73, 30.76], [-5.93, 5.52, 29.33], [-7.27, 7.64, 44.8], [-5.16, 8.95, 43.44], [-7.27, 7.64, 41.73], [-5.16, 8.95, 40.01], [-7.27, 7.64, 38.65], [-5.17, 8.95, 35.53], [-7.27, 7.64, 34.18], [-5.18, 8.98, 32.49], [-7.3, 7.65, 30.76], [-9.36, 6.29, 29.39], [-0.95, 2.39, 44.8], [1.16, 3.7, 43.44], [-0.95, 2.39, 41.73], [1.16, 3.71, 40.01], [-0.95, 2.39, 38.65], [1.16, 3.7, 35.53], [-0.95, 2.39, 34.18], [1.15, 3.71, 32.45], [-0.92, 2.41, 30.6], [1.89, 7.21, 29.19], [-4.46, 3.26, 44.8], [-2.35, 4.58, 43.44], [-4.46, 3.27, 41.73], [-2.36, 4.58, 40.01], [-4.46, 3.27, 38.65], [-2.36, 4.58, 35.53], [-4.46, 3.27, 34.18], [-2.33, 4.53, 32.41], [-4.49, 3.26, 30.59], [-1.76, 7.95, 29.43], [-3.05, 10.26, 44.8], [-5.87, 5.45, 43.44], [-3.06, 10.26, 41.73], [-5.87, 5.46, 40.01], [-3.06, 10.26, 38.65], [-5.87, 5.45, 35.53], [-3.06, 10.26, 34.18], [-5.88, 5.43, 32.44], [-3.07, 10.25, 30.76], [-5.18, 8.97, 29.47], [3.27, 5.01, 44.8], [-9.38, 6.33, 43.44], [3.26, 5.02, 41.73], [-9.38, 6.33, 40.01], [3.26, 5.02, 38.65], [-9.38, 6.33, 35.53], [3.26, 5.02, 34.18], [-9.37, 6.31, 32.47], [3.26, 5.07, 30.75], [1.24, 3.72, 29.34]], "largest_force_eV_per_A": 0.03}, "notes_on_the_results": {"known_limit": "Against measurements of liquid metals on crystals with a gap, this method's works of separation did worse than predicting no change. They are those of ideal, clean faces, and can be many times the measured ones, above all on diamond, SiC and nitrides. ", "warnings": ["PtS's bare levels, and so the dipole, are those of its partly filled plane, and may be far from a real surface's. So may the line-up, where the crystals hardly bond.", "Alone, the slab of PtS has rearranged, moving an atom of Pt by 1.2 Å. Its bare levels are that slab's, and the work is measured against it."]}, "run_times": ["structure search with the learned potential PET-MAD and D3 (178 atoms): 493 s on 16 vCPUs (AMD EPYC).", "r²SCAN+rVV10 potentials and edges of a bulk crystal in our DFT code (4 atoms): 8 s on 16 vCPUs (Intel Xeon).", "HSE06 band edges of a bulk crystal in our DFT code (4 atoms): 8 s on 16 vCPUs (Intel Xeon).", "r²SCAN+rVV10 relaxation of a slab in our DFT code, 3 runs (70 to 178 atoms): 108 to 3,934 s each on 16 vCPUs (Intel Xeon).", "r²SCAN+rVV10 single point of a slab in our DFT code (178 atoms): 882 s on 60 vCPUs (Intel Xeon).", "r²SCAN+rVV10 single point of a slab in our DFT code, 2 runs (70 to 108 atoms): 178 to 272 s each on 16 vCPUs (Intel Xeon)."]}